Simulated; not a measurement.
{"subject": "Segregation of Hf to the Σ3 (112)[1-10] symmetric tilt boundary of Mo (bcc)", "series": ["Guests at the Σ3 (112)[1-10] symmetric tilt boundary of Mo (bcc), in which the guest changes", "Hf at the grain boundaries of Mo (bcc), in which the boundary changes", "Hf at the Σ3 (112)[1-10] symmetric tilt boundary of bcc metals, in which the host changes"], "method": "Plane-wave PAW r²SCAN, at a cutoff of 450 eV, with no spin–orbit coupling, zero-point energy or entropy. The periodic cell has 120 sites and one guest for every 0.73 nm² of the boundary, 8.9 Å from its images. Its size is fixed, and its second boundary, whose atoms are held, is 12.9 Å away. The learned potential PET-MAD proposed forms at the boundary from 18 starts. r²SCAN relaxed 3 of those forms, mostly the likeliest to be lowest. The perfect crystal, in a cell of 128 sites, was searched likewise. The starts had the guest both on sites and in holes, and an atom that it replaces goes to the perfect crystal. A guest beside a vacancy wasn't tried, and a large one may lie lower there. Relaxations ran to 0.015 eV/Å, looser than the program's default, on 6 k-points with a Gaussian smearing of 0.25 eV. Each energy is a single point on 30 k-points, at a smearing of 0.15 eV, with a search for lower electronic states, extrapolated to no smearing. In those the program solves a few k-points and interpolates to the rest, which isn't its default, and the search's trials take a coarser mesh. The other cells' meshes are about as dense. The other methods are such single points on r²SCAN's lowest structures, scaled to their own volume of Mo: PBEsol (300 eV, lengths × 0.9932) and RPBE (300 eV, lengths × 1.008). Neighbours are an element's atoms up to 1.25 times as far as its nearest. A segregation energy is a form's energy less that of the guest's lowest form in the perfect crystal, so a negative one means that the boundary binds it. Whether the guest would dissolve or precipitate isn't tested.", "known_errors": "In our tests on 14 cases in metals, twice the area moved the lowest segregation energy by 0.04 eV on average (6% of the mean size, and at most 0.20 eV), and the change in the work of separation by 0.05 eV on average (5% of the mean size, and at most 0.39 eV). Harder searches on other potentials found a form over 0.05 eV lower, in the bulk or at the boundary, in none of 40 random cases, and on the faces in 1 of 40.", "lab_check": "This sort missed its lab check, of segregation energies in metals. Differences between guests' enthalpies in one metal were off by 0.43 eV, or 139% of their measured size. The median of three of our higher-energy boundaries stood for a polycrystal. Ours is the lowest site's energy at 0 K, while a measurement is made hot, and averages over many sites.", "clean_boundary": {"method": "r²SCAN", "crystal": "bcc", "sigma": 3, "disorientation_deg": 60.0, "energy_J_m2": 0.627, "excess_volume_A": 0.07, "work_of_separation_J_m2": 5.64, "roomiest_hole_radius_A": 1.95, "roomiest_hole_radius_in_the_bulk_A": 1.76, "repeat_in_coincidence_cells": 1, "found_by": "A search of 3,682 trials on interatomic potentials, ranked by the learned PET-MAD, varied the grains' slide, the boundary's number of atoms and its repeat, at the crystal's composition. r²SCAN relaxed the lowest candidates, and this is the lowest of those that ended soundly, or the simplest that ties with it."}, "in_the_perfect_crystal": [{"form": "in place of Mo", "r²SCAN": {"site_without_the_guest": {"neighbours": "14 Mo at a mean 2.91 Å", "Voronoi_volume_A3": 15.6}, "guest_to_neighbours_A": {"Mo": [2.78, 2.78, 2.78, 2.78, 2.78, 2.78, 2.78, 2.78, 3.16, 3.16, 3.16, 3.16, 3.16, 3.16]}, "guest_Voronoi_volume_A3": 16.3, "largest_move_of_the_host_A": 0.05, "guest_Bader_charge_e": 1.18}}], "at_the_boundary": [{"form": "in place of Mo, on the plane (the roomiest site)", "such_places_per_nm2": 8.22, "r²SCAN": {"site_without_the_guest": {"neighbours": "14 Mo at a mean 2.94 Å", "Voronoi_volume_A3": 16.2}, "guest_to_neighbours_A": {"Mo": [2.79, 2.8, 2.81, 2.82, 2.82, 2.82, 2.83, 2.83, 3.17, 3.17, 3.17, 3.17, 3.21, 3.21]}, "guest_Voronoi_volume_A3": 17.0, "largest_move_of_the_host_A": 0.09, "guest_Bader_charge_e": 1.2, "segregation_energy_eV": -0.04}}, {"form": "in place of Mo, 1.4 Å from the plane", "such_places_per_nm2": 16.45, "r²SCAN": {"site_without_the_guest": {"neighbours": "13 Mo at a mean 2.89 Å", "Voronoi_volume_A3": 15.9}, "guest_to_neighbours_A": {"Mo": [2.76, 2.77, 2.77, 2.78, 2.81, 2.83, 2.84, 2.85, 3.13, 3.13, 3.14, 3.19, 3.19]}, "guest_Voronoi_volume_A3": 16.8, "largest_move_of_the_host_A": 0.12, "guest_Bader_charge_e": 1.16, "segregation_energy_eV": 0.11}}, {"form": "in place of Mo, 2.6 Å from the plane (the tightest site)", "such_places_per_nm2": 16.45, "r²SCAN": {"site_without_the_guest": {"neighbours": "14 Mo at a mean 2.91 Å", "Voronoi_volume_A3": 15.6}, "guest_to_neighbours_A": {"Mo": [2.76, 2.76, 2.77, 2.78, 2.78, 2.79, 2.79, 2.82, 3.15, 3.15, 3.16, 3.16, 3.18, 3.18]}, "guest_Voronoi_volume_A3": 16.4, "largest_move_of_the_host_A": 0.08, "guest_Bader_charge_e": 1.18, "segregation_energy_eV": 0.14}}], "lowest_form": {"segregation_energy_eV": {"r²SCAN": -0.04, "PBEsol": -0.01, "RPBE": -0.04}, "agreement": "In r²SCAN, PBEsol and RPBE the value is within 0.05 eV of zero."}, "cohesion": {"method": "The cell is parted at the weakest cut that was found for the clean boundary (others may be as weak) by 13 Å of vacuum, with a dipole correction, and relaxed. The change in the work of separation is the guest's energy on the faces less that in its lowest form at the boundary (Rice and Wang's measure), so a positive one strengthens it and a negative one embrittles it. This is ideal brittle parting, with no plasticity, and it matters only as far as the guest gathers there. r²SCAN relaxed 3 of the potential's forms on the faces.", "lab_check": "This sort passed its lab check, of the sign of a guest's effect on cohesion in metals. Most of those measurements are loose, and the size of the change is unchecked.", "with_the_guest_in_its_lowest_form_on_or_just_under_either_face": {"form": "in place of Mo, 0.3 Å beyond the outermost plane of a face", "r²SCAN": {"site_without_the_guest": {"neighbours": "8 Mo at a mean 2.80 Å"}, "guest_to_neighbours_A": {"Mo": [2.79, 2.79, 2.83, 2.83, 2.85, 3.12, 3.12, 3.23]}, "largest_move_of_the_host_A": 0.09, "guest_Bader_charge_e": 0.89, "change_in_work_function_eV": -0.23, "segregation_energy_eV": -0.55}, "change_in_work_of_separation_eV_per_guest": {"r²SCAN": -0.51, "PBEsol": -0.62, "RPBE": -0.5}, "at_this_coverage": {"r²SCAN": {"J_m2": -0.11, "percent_of_the_clean_work": -2.0}}, "agreement": "The methods agree on the sign. In r²SCAN, PBEsol and RPBE it lowers the work of separation of the boundary. They span 0.12 eV, or 19% of the largest."}, "with_the_guest_left_where_that_cut_finds_it": "the same form"}, "structure": {"about": "The lowest form at the boundary, relaxed in r²SCAN, in Å, from the guest outwards. The boundary is normal to z.", "cell": [[8.912, 0.0, 0.0], [4.456, 8.186, 0.0], [0.0, 0.0, 25.87]], "atoms": "Hf 0.00 0.00 0.00; Mo 0.00 -2.79 0.00; Mo 0.00 -0.89 -2.66; Mo 0.00 -0.90 2.66; Mo 0.00 2.82 0.00; Mo 2.26 0.96 1.39; Mo -2.27 0.96 1.39; Mo -2.26 0.97 -1.39; Mo 2.26 0.97 -1.39; Mo -2.23 -1.79 -1.37; Mo 2.23 -1.79 -1.37; Mo 2.23 -1.80 1.37; Mo -2.23 -1.80 1.37; Mo 0.00 1.84 2.63; Mo 0.00 1.84 -2.63; Mo 4.45 0.02 0.00; Mo 0.00 -3.62 -2.62; Mo 0.00 -3.63 2.62; Mo -2.23 0.04 3.91; Mo -2.23 0.04 -3.91; Mo 2.22 3.67 1.37; Mo -2.22 3.67 1.37; Mo 2.24 0.04 3.91; Mo 2.24 0.04 -3.91; Mo -2.22 3.68 -1.37; Mo 2.22 3.68 -1.37; Mo -4.46 -2.70 0.00; Mo 4.45 2.75 0.00; Mo -2.23 -2.69 -3.91; Mo -2.23 -2.69 3.91; Mo -4.45 -0.89 -2.62; Mo 2.24 -2.69 -3.91; Mo 2.24 -2.69 3.91; Mo -4.46 -0.90 2.62; Mo 0.00 0.95 5.19; Mo 0.01 0.95 -5.20; Mo -2.22 2.77 3.92; Mo -2.22 2.78 -3.92; Mo 2.23 2.78 3.92; Mo 2.23 2.78 -3.92; Mo 0.00 -1.78 5.18; Mo 0.01 -1.78 -5.18; Mo 4.46 1.84 2.61; Mo 4.46 1.84 -2.61; Mo -4.45 -3.61 -2.63; Mo -4.45 -3.61 2.63; Mo 0.00 3.67 5.19; Mo 0.01 3.68 -5.19; Mo -2.22 -0.87 6.48; Mo -2.22 -0.87 -6.48; Mo 4.46 0.95 5.19; Mo 2.23 -0.88 6.48; Mo 2.23 -0.87 -6.48; Mo 4.46 0.95 -5.19; Mo -4.45 -1.78 -5.19; Mo -4.45 -1.78 5.19; Mo -2.22 1.85 6.48; Mo -2.22 1.86 -6.48; Mo 2.23 1.85 6.48; Mo 2.23 1.86 -6.48; Mo -2.22 -3.60 -6.48; Mo -2.22 -3.60 6.48; Mo 2.23 -3.60 6.48; Mo 2.23 -3.60 -6.48; Mo 4.46 3.67 5.18; Mo 0.01 0.03 7.76; Mo 4.46 3.68 -5.18; Mo 0.01 0.03 -7.76; Mo 0.01 -2.70 7.77; Mo 0.01 -2.70 -7.77; Mo 0.01 2.76 7.77; Mo 0.01 2.76 -7.77; Mo 4.46 0.03 7.76; Mo 4.46 0.03 -7.77; Mo -4.45 -2.70 7.76; Mo -4.45 -2.70 -7.77; Mo -2.22 0.94 9.04; Mo -2.22 0.94 -9.04; Mo 2.23 0.94 9.04; Mo 2.24 0.94 -9.04; Mo 4.46 2.76 7.76; Mo 4.46 2.76 -7.77; Mo -2.22 -1.79 9.04; Mo -2.22 -1.79 -9.05; Mo 2.23 -1.79 9.04; Mo 2.24 -1.79 -9.04; Mo -2.22 3.67 9.04; Mo 2.23 3.67 9.04; Mo -2.22 3.67 -9.05; Mo 2.23 3.67 -9.05; Mo 0.01 -0.86 10.33; Mo 0.01 -0.86 -10.33; Mo 0.01 1.86 10.33; Mo 0.01 1.86 -10.33; Mo 0.01 -3.59 10.33; Mo 0.01 -3.59 -10.33; Mo -4.45 -0.87 10.33; Mo -4.45 -0.86 -10.33; Mo 4.46 1.86 10.33; Mo 4.46 1.87 -10.33; Mo -2.22 0.04 11.58; Mo -2.22 0.04 -11.58; Mo 2.24 0.04 11.58; Mo 2.24 0.04 -11.58; Mo -4.45 -3.59 10.33; Mo -4.45 -3.59 -10.33; Mo -2.22 -2.69 11.58; Mo -2.22 -2.69 -11.58; Mo 2.24 -2.69 11.58; Mo 2.24 -2.69 -11.58; Mo -2.22 2.77 11.58; Mo -2.22 2.77 -11.58; Mo 2.24 2.77 11.58; Mo 2.24 2.77 -11.58; Mo 0.01 0.96 12.93; Mo 0.01 -1.77 12.93; Mo 0.01 3.69 12.93; Mo 4.47 0.96 12.93; Mo -4.45 -1.77 12.93; Mo 4.47 3.69 12.93"}, "run_times": ["relaxations with the learned potential PET-MAD, which propose the guest's sites, 3 runs (120 to 128 atoms): 95 to 219 s each on 16 vCPUs (AMD EPYC).", "r²SCAN relaxation, 9 runs (120 to 129 atoms): 177 to 1,056 s each on 8 vCPUs (AMD EPYC, Intel Xeon).", "r²SCAN single point, with a search for lower electronic states, in the DFT code, 2 runs (120 to 128 atoms): 340 to 486 s each on 16 vCPUs (AMD EPYC).", "r²SCAN single point, with a search for lower electronic states, in the DFT code, 5 runs (120 to 128 atoms): 34 to 99 s each on one H100.", "PBEsol stresses of the perfect crystal, for its lattice, in the DFT code (1 atoms): 5 s on 16 vCPUs (AMD EPYC).", "PBEsol single point, with a search for lower electronic states, in the DFT code, 3 runs (120 to 128 atoms): 20 to 27 s each on one H100.", "PBEsol single point, with a search for lower electronic states, in the DFT code, 2 runs (120 to 128 atoms): 144 to 208 s each on 16 vCPUs (AMD EPYC).", "RPBE stresses of the perfect crystal, for its lattice, in the DFT code (1 atoms): 4 s on 16 vCPUs (AMD EPYC).", "RPBE single point, with a search for lower electronic states, in the DFT code, 3 runs (120 to 128 atoms): 16 to 34 s each on one H100.", "RPBE single point, with a search for lower electronic states, in the DFT code, 2 runs (120 to 128 atoms): 100 to 302 s each on 16 vCPUs (AMD EPYC).", "r²SCAN relaxation, in which at least one calculation stopped for want of memory, 5 runs: 344 to 2,718 s each on 8 vCPUs (AMD EPYC, Intel Xeon).", "r²SCAN relaxation (120 atoms): 177 s on 16 vCPUs (AMD EPYC).", "r²SCAN relaxation, 4 runs (120 atoms): 14 to 24 s each on one H100.", "r²SCAN single point, with a search for lower electronic states, in the DFT code (120 atoms): 69 s on one H200.", "PBEsol single point, with a search for lower electronic states, in the DFT code (120 atoms): 33 s on one H200.", "RPBE single point, with a search for lower electronic states, in the DFT code (120 atoms): 29 s on one H200."]}